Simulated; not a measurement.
{"film": "amorphous In–Y oxide (In:Y = 5:1)", "defect": "one H in an oxygen vacancy", "series": "Single H atoms in oxygen vacancies in amorphous In–Y oxide (In:Y = 5:1), from site to site", "method": "Plane-wave PAW DFT in our DFT code, at the one k-point (¼, ¼, ¼) and at the film's own fixed lattice. r²SCAN found the structures, with the middle of a smooth cutoff at 330 eV in the searches and then at 540 eV. HSE06, DD-PBE0 and HISS are single points at those structures, at 510 eV. DD-PBE0 has 1/ε∞ = 0.248 of exact exchange, by the film's calculated ε∞, and HISS is a double range-separated hybrid. An even number of electrons was relaxed without spin, and then tested for a lower magnetic state in r²SCAN, but in the hybrids only at saddles with a narrow gap. \"HSE06, relaxed\" is no single point, but has each structure converged again in HSE06. At each charge DFT relaxed starting structures about the site, and for a full shell that stayed there a learned potential proposed more. The lowest form at the site was taken, which needn't be the lowest in the cell. Where hops were searched, it then settled, step by step, into any lower minimum that it reaches with its electrons kept, either over less than 0.2 eV or, if that minimum is no hop away, by a way no higher than its lowest hop. Values are for the settled form unless they say otherwise. Only forms with the H on metal were searched, and a hydroxyl beside trapped electrons may lie lower, as one did by 1.1 eV in r²SCAN in a cell of amorphous SnO₂. Further electrons count as the defect's if a metal within 4.2 Å of the H has a good share of them, so their trap may be a new bond beside it. Some starts at −1 moved metals, an O or the H by 1 to 3 Å to make room for one, and how fast such a form arises is unknown. The learned potential followed up only the first round of those starts, and only where that gave a new or lower form. A hop moves an O or H by over 1.5 Å to another site, or changes what an H is bonded to. It keeps any trapped electrons at every minimum and saddle on its way, and in r²SCAN has a barrier back of at least 0.15 eV. Its barrier is r²SCAN's highest saddle over the start, with no zero-point energy or correction for images. Where it has several, those within 0.1 eV of that one were tested too, and some lower ones, as where its prefactor is large. Its rate adds the waiting time over any of them that lengthens the wait by a quarter or more in some method. An untested one may still be the slowest. A rate is along that one way, and counts no time in any minimum but the start. A hop's end may fall further. A single hop may be undone, so these aren't the activation energies of diffusion. Climbing-image nudged elastic bands (NEBs) ran towards the likeliest neighbouring minima. A saddle was sought at each hump, and any that converged was relaxed down both sides, until saddles, or NEBs with no hump, joined the two ends, or a few rounds had run. The lowest hops found are given, with each sort of end in turn. Rates are from harmonic transition-state theory with quantum modes and no thermal expansion, times Skodje and Truhlar's tunnelling factor for a parabolic barrier. A prefactor is one saddle's rate divided by exp(−barrier/kT), so it includes the zero-point energy, which the barrier leaves out. Every method's rate has r²SCAN's prefactor, in which any other mode within 15 cm⁻¹ of zero counts as 15. The modes are the whole cell's, at the lower cutoff. Structures and charges are r²SCAN's. A metal counts as bonded to O and to H within 2.65 and 2.45 Å for In and 2.95 and 2.7 Å for Y. A bond to O is broken or made if it passes that by 0.15 Å on both sides. Coordinates are in Å from the O, the vacant site, the H or the middle of two H.", "film's_making": "The film is modelled by 6 cubic and periodic cells of 150 atoms, with no surface and no hydrogen of their own. They're fully oxidised (In at +3, Y at +3), so no cation dopes them, and they have no carriers. A learned potential cooled each from a melt, at 30 K/ps from 1,900 to 700 K, at no pressure. Its cations began mixed at random, and cells so small can't show whether they would separate. 2 more of this film's cells were dropped for beginning to crystallise. r²SCAN relaxed the cells to zero pressure, though a cube keeps a shear stress, mostly of 1 to 2 GPa, and aged them: it put a vacancy (neutral, and +2) or a proton at each O, or a hydride beside each metal atom, relaxed, undid that and relaxed again, and kept forms that were over 0.04 eV lower with no O–O or metal–metal bond. A wider search can still find lower ones. A sputtered or ALD film isn't made so, and its structure may differ.", "known_errors": "A random sample of defects was repeated, across some tens of amorphous oxides of In or Sn with various other cations. At the same structures, 55 r²SCAN barriers differed in VASP by 0.04 eV (root mean square; 5% of their mean). Against the RPA at the same structures, 227 barriers differed by 14% of their mean in r²SCAN, 8% in HSE06, 7% in DD-PBE0 and 18% in HISS (root mean squares). On average r²SCAN's were 7% lower, and HISS's 7% higher. The following tests are of the same methods in amorphous In–Ga–Zn oxides, and not in this film. At 34 sites r²SCAN's search was repeated with twice the effort and another seed. Of their 50 lowest barriers, 37 stayed within 0.05 eV. The rest moved by a median of 24%, and three several-fold, mostly as the defect began in another form. At the full cutoff and with opposite finite differences, 12 hops' r²SCAN prefactors moved by 0.08 of a decade (root mean square; 20%), but the harmonic approximation itself wasn't tested. Converged again in cells eight times as large, in r²SCAN at the lower cutoff, 61 barriers moved by 0.10 eV (root mean square; 12% of their mean), and most where the defect rearranges the film widely. Nine more had saddles whose filled level lay over r²SCAN's conduction edge or within 0.3 eV of it, and at least four of those ionised. Even with their electrons kept at the defect, the nine fell by 25% on average (17% in HSE06 at those structures), and two by over 75%.", "lab_check": "Nothing that this method gives for defects in this film has been checked against measurements. Against six measured amorphous oxides with Sn or Mg, HSE06's gaps were on average 31% too narrow, and HISS's and DD-PBE0's 12 and 15% off (root mean squares). What follows is of the same method in oxides of In, Ga and Zn alone. We found no measured barrier or rate that is known to be this defect's, so these values are unchecked. Models of films' anneals and transistors' drift that were built on like calculations have missed their tests against measurements.", "cell": {"atoms": "In50 Y10 O90", "side_Å": 12.65, "film's_density_g/cm³": 6.63}, "site": "cell 4, site 81 (In4), an O that was chosen at random, apart from its cell's others", "charges": [{"charge": "+1", "start": {"vacant_O_site_in_the_perfect_film": {"its_metals_(and_how_many_O_each_has)": "In at 2.13 Å (5 O), In at 2.18 Å (5 O), In at 2.28 Å (6 O), In at 2.35 Å (6 O)", "Bader_charge_e": -1.29, "electron's_potential_energy_over_the_mean_at_O_eV": -0.31}, "hydrogen_is": "H on metal", "hydrogen": [{"nearest_O_Å": 2.715, "its_metals": "In at 1.88 Å (4 O), In at 2.24 Å (5 O)", "Bader_charge_e": -0.48}]}, "search": "36 relaxations at neighbouring places, 23 NEBs and 32 saddles", "hops": [{"hop": "from H on metal to a hydroxyl", "saddles_on_the_way": 1, "H_moves_Å": [2.11], "film's_change": {"furthest_move": "O by 0.35 Å"}, "saddle": {"its_unstable_mode_moves_most": "H", "hydrogen": [{"nearest_O_Å": 1.431, "next_O_Å": 2.72, "between_those_O_Å": 3.13, "nearest_O's_metals": "In at 2.08 Å (5 O), In at 2.17 Å (5 O), In at 2.20 Å (5 O)", "its_metals": "In at 1.98 Å (4 O), In at 2.33 Å (5 O)", "Bader_charge_e": -0.03}], "atoms_within_3.5_Å_of_the_moving_H_xyz": "H 0.00 0.00 0.00; O -1.30 0.01 0.60; In 1.76 -0.65 -0.64; In -1.71 -0.45 -1.51; O 1.08 1.48 2.00; In -1.09 1.37 2.16; In 1.55 2.36 0.15; O -1.62 -2.34 -0.67; O 2.36 -1.59 1.13; In -2.06 -1.86 1.39; O 1.23 -1.65 -2.46; O 3.12 1.01 -0.22; O -1.99 1.44 -2.18; O -0.18 3.40 -0.26; O -0.50 -0.28 3.41", "imaginary_wavenumber_cm⁻¹": 1162}, "end": {"hydrogen_is": "a hydroxyl", "hydrogen": [{"nearest_O_Å": 0.977, "next_O_Å": 2.57, "between_those_O_Å": 3.05, "nearest_O's_metals": "In at 2.13 Å (5 O), In at 2.25 Å (5 O), In at 2.31 Å (5 O)", "Bader_charge_e": 0.54}], "trapped_electrons": {"of_the_highest_filled_level": "In with 4 O has 21% (and gains 0.75 e), In with 5 O has 6% (and gains 0.16 e)", "closest_of_those_metals": "In–In at 2.99 Å, against 3.17 in the perfect film"}}, "end_over_the_start_eV": {"r²SCAN": 0.26, "HSE06": 0.28, "DD-PBE0": 0.3, "HISS": 0.56, "HSE06, relaxed": 0.28}, "barrier_eV": {"r²SCAN": 0.95, "HSE06": 1.05, "DD-PBE0": 1.06, "HISS": 1.33, "HSE06, relaxed": 1.04}, "barrier's_range_across_methods": {"eV": 0.38, "percent_of_their_mean": 35}, "repeats": [{"method": "Exact exchange with RPA correlation in our DFT code, on r²SCAN's orbitals, with a screening cutoff of 200 eV and at the same k-point and structures. The program warns of so coarse a mesh, but in one InGaZnO₄ cell a 2×2×2 one moved a level and two barriers by under 0.01 eV (about 1% of a barrier).", "barrier_eV": 1.15}], "zero-point_change_eV": -0.08, "rates": {"100 °C": {"prefactor_THz": 310.0, "log10_of_the_rate_per_second": {"r²SCAN": 1.7, "HSE06": 0.3, "DD-PBE0": 0.2, "HISS": -3.5, "HSE06, relaxed": 0.4}, "range_in_decades": 5.2, "H's_rate_over_D's": 2.9}, "250 °C": {"prefactor_THz": 120.0, "log10_of_the_rate_per_second": {"r²SCAN": 5.0, "HSE06": 4.0, "DD-PBE0": 3.9, "HISS": 1.3, "HSE06, relaxed": 4.0}, "range_in_decades": 3.7, "H's_rate_over_D's": 1.9}, "400 °C": {"prefactor_THz": 85.0, "log10_of_the_rate_per_second": {"r²SCAN": 6.8, "HSE06": 6.1, "DD-PBE0": 6.0, "HISS": 4.0, "HSE06, relaxed": 6.1}, "range_in_decades": 2.9, "H's_rate_over_D's": 1.7}}}, {"hop": "from H on metal to a hydroxyl", "saddles_on_the_way": 3, "H_moves_Å": [1.71], "film's_change": {"furthest_move": "O by 1.21 Å", "move_over_0.5_Å": "2 O and 1 In", "bonds_broken": "3 In–O", "bonds_made": "2 In–O"}, "saddle": {"its_unstable_mode_moves_most": "H", "hydrogen": [{"nearest_O_Å": 1.358, "next_O_Å": 2.75, "between_those_O_Å": 3.54, "nearest_O's_metals": "In at 2.02 Å (4 O), In at 2.25 Å (6 O), In at 2.37 Å (6 O)", "its_metals": "In at 1.94 Å (4 O), In at 2.31 Å (4 O)", "Bader_charge_e": 0.01}], "atoms_within_3.5_Å_of_the_moving_H_xyz": "H 0.00 0.00 0.00; O -0.36 -1.28 0.29; In 0.75 1.59 -0.83; In 1.13 -1.15 1.66; In -2.53 -0.81 0.62; O -0.29 0.69 -2.65; O 2.23 0.59 1.87; In 0.70 2.02 2.24; In -0.57 -1.49 -2.66; O -2.92 1.05 -0.16; O 2.76 -1.62 0.33; O -2.27 -1.93 -1.38; O 1.59 -1.15 -2.81; O 2.74 1.35 -1.58; O 1.45 3.14 0.51", "imaginary_wavenumber_cm⁻¹": 1202}, "end": {"hydrogen_is": "a hydroxyl", "hydrogen": [{"nearest_O_Å": 0.98, "next_O_Å": 2.53, "between_those_O_Å": 3.45, "nearest_O's_metals": "In at 2.07 Å (4 O), In at 2.31 Å (6 O), In at 2.33 Å (6 O)", "Bader_charge_e": 0.52}], "trapped_electrons": {"of_the_highest_filled_level": "In with 4 O has 18% (and gains 0.63 e)"}}, "end_over_the_start_eV": {"r²SCAN": 0.66, "HSE06": 0.61, "DD-PBE0": 0.63, "HISS": 0.89, "HSE06, relaxed": 0.58}, "barrier_eV": {"r²SCAN": 1.09, "HSE06": 1.13, "DD-PBE0": 1.14, "HISS": 1.37, "HSE06, relaxed": 1.11}, "barrier's_range_across_methods": {"eV": 0.28, "percent_of_their_mean": 24}, "zero-point_change_eV": -0.08, "rates": {"100 °C": {"prefactor_THz": 410.0, "log10_of_the_rate_per_second": {"r²SCAN": -0.1, "HSE06": -0.6, "DD-PBE0": -0.7, "HISS": -3.9, "HSE06, relaxed": -0.4}, "range_in_decades": 3.8, "H's_rate_over_D's": 3.0}, "250 °C": {"prefactor_THz": 160.0, "log10_of_the_rate_per_second": {"r²SCAN": 3.7, "HSE06": 3.3, "DD-PBE0": 3.3, "HISS": 1.0, "HSE06, relaxed": 3.5}, "range_in_decades": 2.7, "H's_rate_over_D's": 2.0}, "400 °C": {"prefactor_THz": 110.0, "log10_of_the_rate_per_second": {"r²SCAN": 5.9, "HSE06": 5.6, "DD-PBE0": 5.5, "HISS": 3.8, "HSE06, relaxed": 5.7}, "range_in_decades": 2.1, "H's_rate_over_D's": 1.7}}}, {"hop": "from H on metal to a hydroxyl", "saddles_on_the_way": 2, "H_moves_Å": [1.8], "film's_change": {"furthest_move": "In by 1.09 Å", "move_over_0.5_Å": "1 In and 1 O", "bonds_broken": "3 In–O", "bonds_made": "2 In–O"}, "saddle": {"its_unstable_mode_moves_most": "H", "hydrogen": [{"nearest_O_Å": 1.479, "its_metals": "In at 2.03 Å (4 O)", "Bader_charge_e": -0.1}], "atoms_within_3.5_Å_of_the_moving_H_xyz": "H 0.00 0.00 0.00; O -1.42 0.24 -0.32; In 1.49 0.64 -1.21; In -1.91 -1.73 0.13; In 1.49 1.09 1.88; O -0.19 2.23 1.58; In 1.69 -1.96 0.96; O 0.22 2.24 -1.83; O 0.50 -0.33 -2.90; O -1.49 -1.42 2.20; Y -1.51 0.70 -2.57; O 2.24 2.17 0.10; O 1.00 -2.90 -0.72; In -2.29 2.11 0.53; O 2.98 -0.36 1.48", "imaginary_wavenumber_cm⁻¹": 1272}, "end": {"hydrogen_is": "a hydroxyl", "hydrogen": [{"nearest_O_Å": 0.982, "next_O_Å": 1.97, "between_those_O_Å": 2.8, "nearest_O's_metals": "In at 2.13 Å (5 O), In at 2.27 Å (7 O), Y at 2.37 Å (7 O)", "Bader_charge_e": 0.59}], "trapped_electrons": {"of_the_highest_filled_level": "In with 4 O has 15% (and gains 0.52 e), In with 4 O has 15% (and gains 0.48 e)", "closest_of_those_metals": "In–In at 3.12 Å, against 3.53 in the perfect film"}}, "end_over_the_start_eV": {"r²SCAN": 0.17, "HSE06": 0.06, "DD-PBE0": 0.07, "HISS": 0.25, "HSE06, relaxed": 0.06}, "barrier_eV": {"r²SCAN": 1.15, "HSE06": 1.15, "DD-PBE0": 1.16, "HISS": 1.38, "HSE06, relaxed": 1.15}, "barrier's_range_across_methods": {"eV": 0.23, "percent_of_their_mean": 19}, "zero-point_change_eV": -0.05, "rates": {"100 °C": {"prefactor_THz": 180.0, "log10_of_the_rate_per_second": {"r²SCAN": -1.3, "HSE06": -1.3, "DD-PBE0": -1.4, "HISS": -4.4, "HSE06, relaxed": -1.3}, "range_in_decades": 3.1, "H's_rate_over_D's": 3.5}, "250 °C": {"prefactor_THz": 66.0, "log10_of_the_rate_per_second": {"r²SCAN": 2.7, "HSE06": 2.7, "DD-PBE0": 2.6, "HISS": 0.5, "HSE06, relaxed": 2.7}, "range_in_decades": 2.2, "H's_rate_over_D's": 2.0}, "400 °C": {"prefactor_THz": 46.0, "log10_of_the_rate_per_second": {"r²SCAN": 5.0, "HSE06": 5.1, "DD-PBE0": 5.0, "HISS": 3.3, "HSE06, relaxed": 5.0}, "range_in_decades": 1.7, "H's_rate_over_D's": 1.7}}}]}], "note_on_the_runs": "A run of rough relaxations has up to four, with the time of all and the steps of the longest.", "run_times": ["rough r²SCAN relaxations of a search, in our DFT code, 9 runs (150 atoms): 425 to 607 s each on 4 vCPUs (AMD EPYC, AMD EPYC 9755).", "rough r²SCAN bands, with their saddles and descents, in our DFT code, 23 runs (150 atoms): 625 to 3,129 s each on 4 vCPUs (AMD EPYC, Intel Xeon).", "r²SCAN saddle search and single point, in our DFT code, 3 runs (150 atoms): 233 to 1,270 s each on 8 vCPUs (AMD EPYC, Intel Xeon).", "single points in HSE06, DD-PBE0, HISS, with the search for lower states, in our DFT code, 6 runs (150 atoms): 41 to 64 s each on one H100.", "HSE06 saddle search and single point, in our DFT code, 3 runs (150 atoms): 27 to 54 s each on one H100.", "r²SCAN relaxation and single point, in our DFT code, 3 runs (150 atoms): 284 to 343 s each on 8 vCPUs (AMD EPYC, Intel Xeon).", "HSE06 relaxation and single point, in our DFT code, 3 runs (150 atoms): 23 to 30 s each on one H100.", "the whole cell's rough r²SCAN force constants, by finite differences, in our DFT code, 4 runs (150 atoms): 154 to 232 s each on one H100.", "single point with r²SCAN, then the RPA, in our DFT code, 2 runs (150 atoms): 81 to 82 s each on one H100."]}